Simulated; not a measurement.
{"series": "Adsorption of the compounds SiX4 on hydroxylated monoclinic HfO₂(-111), with 2.3 terminal OH, 2.3 bridging OH and 2.3 H₂O per nm²", "what_changes": "the ligands", "about": "These values are gathered from the members' own records, and the series may have further members that aren't given here. A pair of members is compared in the methods that have both. The methods disagree on it if two put it in opposite orders, each by more than any stated margin, and it's otherwise too close to tell if one is within that margin. Signs are counted likewise. A percentage is null where the mean size is within the margin. Agreement between methods doesn't show that they're right.", "quantities": [{"quantity": "adsorption energy, in eV", "methods_and_checks": ["Plane-wave PAW DFT, with one adsorbate in a periodic slab's cell. A learned potential proposed the poses, r²SCAN+rVV10 relaxed the best, and the other functionals took its lowest structure, which they relaxed again on metals and left as it was elsewhere, so another form may be lower in them. Each value is for the lowest structure found in which the adsorbate stays whole, counted from the clean slab and the free adsorbate, and is negative for binding. A member that reacted in every start, or in effect in its lowest structure, is missing. Reactions weren't searched for and no barrier was calculated, so a member with no remark on a lower product may be only metastable too. Members can also differ in their cell, as each one's coverage shows, and unlike surfaces in their slab's thickness and in how fully they're ended."], "members": [{"member": "SiH4", "note": "0.8 per nm²; H partly bonded to the surface's Hf at 2.42 Å; its class is unchecked against measurements", "r²SCAN+rVV10": -0.38, "rev-vdW-DF2": -0.29, "RPBE-D3": -0.31, "HSE06-D3": -0.45, "ωB97M-V": -0.41}, {"member": "SiF4", "note": "0.8 per nm²; F bonded to the surface's Hf at 2.18 Å, hydrogen-bonded, with 1 O–H bond of the slab opened; its class is unchecked against measurements", "r²SCAN+rVV10": -2.02, "rev-vdW-DF2": -1.56, "RPBE-D3": -1.16, "HSE06-D3": -1.93, "ωB97M-V": -2.02}, {"member": "SiCl4", "note": "0.8 per nm²; Cl bonded to the surface's Hf at 2.62 Å, hydrogen-bonded, with 1 O–H bond of the slab opened; the search also met a lower product of a reaction, at -2.53 eV in r²SCAN+rVV10; its class is unchecked against measurements", "r²SCAN+rVV10": -1.47, "rev-vdW-DF2": -1.04, "RPBE-D3": -0.71, "HSE06-D3": -1.62, "ωB97M-V": -1.6}, {"member": "SiMe4", "note": "0.8 per nm²; C partly bonded to the surface's Hf at 3.07 Å; its class is unchecked against measurements", "r²SCAN+rVV10": -0.55, "rev-vdW-DF2": -0.41, "RPBE-D3": -0.5, "HSE06-D3": -0.63, "ωB97M-V": -0.57}, {"member": "Si(OEt)4", "note": "0.8 per nm²; O bonded to the surface's Hf at 2.56 Å, hydrogen-bonded; its class is unchecked against measurements", "r²SCAN+rVV10": -1.4, "rev-vdW-DF2": -1.09, "RPBE-D3": -1.15, "HSE06-D3": -1.44, "ωB97M-V": -1.49}], "agreement": {"margin": 0.05, "all methods": {"on_each_member's_sign": {"agree": 5, "disagree": 0}, "on_each_pair's_order": {"agree": 8, "disagree": 1, "too_close_to_tell": 1}}, "rev-vdW-DF2 against r²SCAN+rVV10": {"on_each_member's_sign": {"agree": 5, "disagree": 0}, "on_each_pair's_order": {"agree": 9, "disagree": 0, "too_close_to_tell": 1}, "mean_difference": 0.286, "mean_absolute_difference_as_percent_of_the_mean_size": 24.6, "mean_absolute_difference_in_changes_between_members_as_percent_of_their_mean_size": 24.5}, "RPBE-D3 against r²SCAN+rVV10": {"on_each_member's_sign": {"agree": 5, "disagree": 0}, "on_each_pair's_order": {"agree": 8, "disagree": 1, "too_close_to_tell": 1}, "mean_difference": 0.398, "mean_absolute_difference_as_percent_of_the_mean_size": 34.2, "mean_absolute_difference_in_changes_between_members_as_percent_of_their_mean_size": 55.0}, "HSE06-D3 against r²SCAN+rVV10": {"on_each_member's_sign": {"agree": 5, "disagree": 0}, "on_each_pair's_order": {"agree": 10, "disagree": 0}, "mean_difference": -0.05, "mean_absolute_difference_as_percent_of_the_mean_size": 7.4, "mean_absolute_difference_in_changes_between_members_as_percent_of_their_mean_size": 12.4}, "ωB97M-V against r²SCAN+rVV10": {"on_each_member's_sign": {"agree": 5, "disagree": 0}, "on_each_pair's_order": {"agree": 10, "disagree": 0}, "mean_difference": -0.054, "mean_absolute_difference_as_percent_of_the_mean_size": 4.6, "mean_absolute_difference_in_changes_between_members_as_percent_of_their_mean_size": 7.9}}}]}